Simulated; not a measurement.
{"formula": "BaLaF6", "space_group": "P-1", "property": "band gap", "method": {"name": "HSE06, without phonons or spin–orbit coupling", "program": "dft", "known_error": "We have no test on such magnets, and in our tests on 44 magnetic insulators of 3d metals HSE06 missed the measured gap by 0.7 eV on average."}, "notes": ["Coordinates of k are in the reciprocal axes of the conventional cell.", "The remaining notes are on the crystal's structure and ground state.", "r²SCAN can choose the wrong magnetic order, or give one to a crystal that really has none."], "caution": "The crystal's structure or ground state is in some doubt; see the notes after the results.", "values": {"band_gap_eV": 2.82, "gap_type": "direct", "valence_top_at": "zone-boundary point k = (0.5, −0.5, 0)", "conduction_bottom_at": "zone-boundary point k = (0.5, −0.5, 0)", "least_direct_gap_eV": 2.82, "sizes_of_the_largest_moments_within_atomic_spheres_μB": {"F": 0.61}}, "structure": {"cell": {"a": 7.652, "b": 8.663, "c": 8.643, "alpha": 104.46, "beta": 111.3, "gamma": 92.99}, "sites": [["Ba", "2i", 0.1729, 0.4302, 0.236], ["Ba", "2i", 0.3012, 0.3194, 0.7606], ["La", "2i", 0.2194, 0.9057, 0.249], ["La", "2i", 0.3436, 0.7997, 0.7664], ["F", "1a", 0, 0, 0], ["F", "1f", 0.5, 0, 0.5], ["F", "2i", 0.0382, 0.3322, 0.8906], ["F", "2i", 0.1187, 0.1576, 0.4102], ["F", "2i", -0.0993, -0.0141, 0.2874], ["F", "2i", 0.1305, 0.5569, 0.68], ["F", "2i", 0.1969, 0.7736, 0.4648], ["F", "2i", 0.1388, 0.8071, 0.9321], ["F", "2i", 0.4194, 0.5116, 0.5687], ["F", "2i", 0.3526, 0.1705, 0.2479], ["F", "2i", 0.4878, 0.0788, 0.873], ["F", "2i", 0.3544, 0.6748, 0.2109], ["F", "2i", 0.4803, 0.3792, 0.0947]], "relaxed_in": "r²SCAN", "starting_structure": "a guess, made by putting other elements into another crystal's structure, and relaxing or resizing it with learned potentials"}, "ground_state": {"method": "r²SCAN", "program": "dft", "energy_above_hull_meV_per_atom": 65, "band_gap_eV": 1.41, "magnetic_order": "ferromagnetic", "kind_of_order_is_decided_in_this_method": false}, "notes_on_the_results": {"notes": ["Both edges belong to the minority spin.", "The remaining notes are on the crystal's structure and ground state.", "The crystal's relaxation moved far from the starting structure.", "The magnetic order is undecided, since the lowest states are too close to rank with confidence."]}, "run_times": {"this_property": ["HSE06 single point with band energies (32 atoms, 18 k-points, bands at 8 k-points, spin-polarised): 57 s on 32 vCPUs (AMD EPYC)."]}}